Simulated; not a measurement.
{"formula": "Ge3O4", "space_group": "Pbam", "property": "elastic stiffness", "method": {"name": "r²SCAN, from the stresses under strains of about 1% with the atoms relaxed, at 0 K", "program": "dft", "known_error": "In our tests of r²SCAN on semiconductors and insulators without moments, the bulk modulus was typically 6% from the measured one (167 crystals), and the shear modulus 4%, mostly too high (57)."}, "notes": ["The constants are the independent ones, in Voigt's notation, with x along a and y in the plane of a and b.", "The first three moduli are a polycrystal's, as Hill's means of Reuss's and Voigt's bounds, and they give the sound speeds and the Debye temperature. The hydrostatic bulk modulus is a single crystal's, in the limit of zero pressure. The minimum conductivity is Cahill's estimate of what vibrations alone would carry in the same solid fully disordered, at high temperature, and isn't the crystal's.", "An elastically stable crystal can still have unstable vibrations.", "The remaining notes are on the crystal's structure and ground state.", "The gap in r²SCAN is typically 20 to 30% too narrow, by our tests."], "caution": "Some of these results are doubtful; see the notes after them.", "values": {"bulk_modulus_GPa": 77.1, "shear_modulus_GPa": 34.0, "young_modulus_GPa": 88.9, "poisson_ratio": 0.31, "elastically_stable": true, "elastic_constants_GPa": {"C11": 136, "C12": 81.4, "C13": 58.3, "C22": 70.0, "C23": 38.0, "C33": 265, "C44": 22.5, "C55": 51.2, "C66": 56.5}, "density_g_per_cm3": 5.17, "hydrostatic_bulk_modulus_GPa": 62.4, "bulk_modulus_bounds_GPa": [62.4, 91.8], "shear_modulus_bounds_GPa": [22.4, 45.6], "universal_anisotropy_index": 5.6, "bulk_over_shear_modulus": 2.27, "young_moduli_along_x_y_z_GPa": [40.5, 21.2, 239], "linear_compressibilities_along_x_y_z_per_TPa": [-4.67, 18.6, 2.14], "longitudinal_sound_speed_km_per_s": 4.87, "transverse_sound_speed_km_per_s": 2.56, "mean_sound_speed_km_per_s": 2.87, "debye_temperature_K": 364, "minimum_lattice_thermal_conductivity_W_per_m_K": 1.0}, "structure": {"cell": {"a": 8.448, "b": 7.383, "c": 2.903}, "sites": [["Ge", "2a", 0, 0, 0], ["Ge", "4h", 0.1616, 0.3553, 0.5], ["O", "4g", 0.1638, 0.1777, 0], ["O", "4h", 0.1014, 0.8758, 0.5]], "relaxed_in": "r²SCAN", "starting_structure": "a guess, made by putting other elements into another crystal's structure, and relaxing or resizing it with learned potentials"}, "ground_state": {"method": "r²SCAN", "program": "dft", "energy_above_hull_meV_per_atom": 173, "magnetic_order": "none"}, "notes_on_the_results": {"notes": ["The crystal is so anisotropic that its polycrystal's moduli are only a rough guide.", "The remaining notes are on the crystal's structure and ground state.", "The crystal's relaxation moved far from the starting structure.", "Another structure of this formula, one built by analogy with a form of Pb₃O₄, in space group P4_2/mbc, lies 73 meV per atom below the crystal."]}, "run_times": {"this_property": ["r²SCAN relaxation in a fixed cell for the elastic constants, 7 runs (14 atoms, 108 k-points): from 7 s (2 steps) to 15 s (6 steps) on 16 vCPUs (AMD EPYC), summing to 74 s."]}}